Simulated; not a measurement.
{"formula": "Lu3BiO3", "space_group": "C2/m", "property": "Bader charges", "method": {"name": "r²SCAN, with Bader's analysis of the density", "program": "our DFT code", "known_error": "In our tests on over 100 crystals, our DFT code's and VASP's mean charges of an element differed by 0.01 e in the median, and by about 0.3 e at most, in perchlorates, where our DFT code's match a calculation with all the electrons."}, "notes": ["Sites are numbered by element in the order of the structure's list, and are given only where an element's atoms differ by 0.05 e or more.", "A Bader charge is not an oxidation state: in a salt it's usually smaller, and in an alloy it also counts how the atoms share the space.", "Our own script averages the atoms' charges, and gives any maximum of the density on a bond between two like atoms of a non-metal or metalloid to those atoms.", "The values leave out spin–orbit coupling.", "The remaining notes are on the crystal's structure and ground state.", "The ground state's two gaps alone don't show whether spin–orbit coupling has inverted the bands."], "caution": "The crystal's structure or ground state is in some doubt; see the notes after the results.", "values": {"mean_charges_e": {"Lu": 2.02, "Bi": -1.67, "O": -1.47}, "charges_of_unlike_sites_e": {"O1": -1.47, "O2": -1.44, "O3": -1.49}, "mean_basin_volumes_Å3": {"Lu": 13.6, "Bi": 38.8, "O": 14.6}}, "structure": {"cell": {"a": 12.823, "b": 3.799, "c": 11.508, "beta": 118.26}, "sites": [["Lu", "4i", 0.1221, 0, 0.4412], ["Lu", "4i", 0.129, 0, 0.9038], ["Lu", "4i", 0.3454, 0, 0.7956], ["Bi", "4i", 0.3824, 0, 0.3198], ["O", "4i", 0.0618, 0, 0.1873], ["O", "4i", 0.3109, 0, 0.5927], ["O", "4i", 0.3372, 0, 0.9855]], "relaxed_in": "r²SCAN", "starting_structure": "a guess, made by putting other elements into another crystal's structure, and relaxing or resizing it with learned potentials"}, "ground_state": {"method": "r²SCAN", "program": "our DFT code", "energy_above_hull_meV_per_atom": 45, "magnetic_order": "none"}, "notes_on_the_results": {"notes": ["The remaining notes are on the crystal's structure and ground state.", "In r²SCAN, a gap as narrow as this crystal's is often half the real one, or less."]}, "run_times": {"this_property": ["Our DFT code, r²SCAN single point with Bader charges (14 atoms, 160 k-points): 34 s on 4 vCPUs (AMD EPYC)."]}}